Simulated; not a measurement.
{"title": "Ordered monolayers of R–OH (R = dodecyl) on bare Au(111)", "method": "Plane-wave PAW DFT in VASP 6.6.1, at 0 K with no vibrations. rev-vdW-DF2 relaxed the structures, and r²SCAN+rVV10, optB88-vdW and BEEF-vdW are single points on those. The three vdW-DFs use VASP's recommended PAW datasets at 500 eV, and r²SCAN+rVV10 harder ones at 600 eV. The single points have real-space projectors, a dipole correction and on a metal a finer mesh of k-points than the relaxations. Smearing is Gaussian, of 0.15 eV on a metal and otherwise 0.03, and energies are extrapolated to none. At each density, rigid molecules with extended chains were packed from random starts, the learned potential PET-MAD-S with D3 relaxed and varied the best of those, and DFT relaxed the lowest few. The free molecule is the lowest of up to four conformers, with its chain extended.", "known_errors": "This kind of calculation missed our marks against measured monolayers, each of which was compared at its measured density, or else at the one with the lowest energy per molecule. For 33 layers the change of work function was off by 0.5 to 0.6 eV (69 to 87%, by the functional), mostly too negative, which is about as poor as guessing one value. Only 8 of those were measured from a clean face, and there rev-vdW-DF2 was off by 0.4 eV (56%). The tilts of 22 were off by 23° (109%), mostly too large. The thicknesses of 13 were off by 18%, and the densities of 18 by 19%, both mostly too small. The energies are unchecked. A second, harder search of 55 random layers found a packing over 0.1 eV lower for 3 of them, by up to 0.3 eV (16%). It moved their changes of work function, which depend strongly on the packing, by about 0.14 eV (12%) on average, and by up to 1.6 eV. Finer k-points moved 16 layers' energies by at most 0.02 eV (0.3% on average). The layer is a perfect crystal with at most three molecules in its cell, on a flat face. So small a cell can space the heads unevenly, which overstates a layer's crowding. A real layer has disordered chains, domains and pinholes, and may rebuild the face, as thiolates do on Cu, Ag and Au by binding adatoms. The search started from the stated form of the head, with acidic protons free to move, so another form may be lower. No barrier to forming the layer, or to its falling apart, was calculated. The energies leave out the entropy that a gas loses on binding, and any solvent, so they don't by themselves say which density forms. ", "face": {"name": "bare Au(111)", "made": "The slab was cut from the bulk crystal, with 4 atomic layers. The lowest 2 are held at the bulk's places. It keeps the lattice constants of r²SCAN+rVV10, and was relaxed again in each layer's own cell.", "caveat": "The slab lacks the real face's herringbone reconstruction."}, "molecule": {"formula": "C₁₂H₂₆O", "smiles": "OCCCCCCCCCCCC", "R": "dodecyl"}, "equation": "R–OH → RO* + ½ H₂", "notation": "* marks what is on the face, and a negative energy is downhill from the clean face and the gas. A tilt is from the face's normal, and the thickness runs from the clean face's highest atom to each molecule's highest, both other than H, and is averaged over the cell's molecules. The change of work function is that of the vacuum level over the face, against that under the slab.", "layers": [{"molecules_per_nm²": 5.49, "area_per_molecule_Å²": 18.2, "molecules_in_the_cell": 2, "k_points": "6×9", "energy_of_the_equation_per_molecule_eV": {"rev-vdW-DF2": -0.11, "r²SCAN+rVV10": -0.16, "optB88-vdW": -0.54, "BEEF-vdW": 0.51}, "energy_per_area_in_rev-vdW-DF2_eV_per_nm²": -0.6, "change_of_work_function_eV": {"rev-vdW-DF2": -0.76, "r²SCAN+rVV10": -0.59, "optB88-vdW": -0.7, "BEEF-vdW": -0.5}, "work_function_of_the_clean_slab_eV": {"rev-vdW-DF2": 5.47, "r²SCAN+rVV10": 5.28, "optB88-vdW": 5.49, "BEEF-vdW": 5.37}, "tilt_of_each_tail_degrees": [23, 22], "thickness_Å": 15.7, "gauche_bonds_within_the_cell's_tails": 0, "each_molecule's_bonds_to_the_face_Å": ["O–Au 2.30, O–Au 2.32, O–Au 2.34", "O–Au 2.11"], "packings_relaxed_with_the_potential": 80, "DFT's_other_packings_above_it_eV_per_molecule": [0.08, 0.08]}, {"molecules_per_nm²": 4.58, "area_per_molecule_Å²": 21.8, "molecules_in_the_cell": 1, "k_points": "9×9", "energy_of_the_equation_per_molecule_eV": {"rev-vdW-DF2": -0.13, "r²SCAN+rVV10": -0.19, "optB88-vdW": -0.59, "BEEF-vdW": 0.39}, "energy_per_area_in_rev-vdW-DF2_eV_per_nm²": -0.6, "change_of_work_function_eV": {"rev-vdW-DF2": -0.93, "r²SCAN+rVV10": -0.78, "optB88-vdW": -0.88, "BEEF-vdW": -0.7}, "work_function_of_the_clean_slab_eV": {"rev-vdW-DF2": 5.44, "r²SCAN+rVV10": 5.25, "optB88-vdW": 5.46, "BEEF-vdW": 5.34}, "tilt_of_each_tail_degrees": [39], "thickness_Å": 13.5, "gauche_bonds_within_the_cell's_tails": 0, "each_molecule's_bonds_to_the_face_Å": ["O–Au 2.28, O–Au 2.28"], "packings_relaxed_with_the_potential": 54, "DFT's_other_packings_above_it_eV_per_molecule": [0.05, 0.08]}, {"molecules_per_nm²": 3.92, "area_per_molecule_Å²": 25.5, "molecules_in_the_cell": 2, "k_points": "4×9", "energy_of_the_equation_per_molecule_eV": {"rev-vdW-DF2": -0.09, "r²SCAN+rVV10": -0.15, "optB88-vdW": -0.51, "BEEF-vdW": 0.48}, "energy_per_area_in_rev-vdW-DF2_eV_per_nm²": -0.3, "change_of_work_function_eV": {"rev-vdW-DF2": -0.76, "r²SCAN+rVV10": -0.63, "optB88-vdW": -0.73, "BEEF-vdW": -0.55}, "work_function_of_the_clean_slab_eV": {"rev-vdW-DF2": 5.49, "r²SCAN+rVV10": 5.3, "optB88-vdW": 5.51, "BEEF-vdW": 5.39}, "tilt_of_each_tail_degrees": [48, 48], "thickness_Å": 11.9, "gauche_bonds_within_the_cell's_tails": 0, "each_molecule's_bonds_to_the_face_Å": ["O–Au 2.29, O–Au 2.32", "O–Au 2.26, O–Au 2.30"], "packings_relaxed_with_the_potential": 80, "DFT's_other_packings_above_it_eV_per_molecule": [0.0, 0.04]}], "between_the_densities": {"molecules_per_nm²_with_the_lowest_energy_per_molecule": {"rev-vdW-DF2": 4.58, "r²SCAN+rVV10": 4.58, "optB88-vdW": 4.58, "BEEF-vdW": 4.58}, "one_density_is_within_0.05_eV_of_the_lowest_in_every_method": true, "energy_of_each_added_molecule_eV": {"from 3.92 to 4.58 per nm²": {"rev-vdW-DF2": -0.4, "r²SCAN+rVV10": -0.4, "optB88-vdW": -1.1, "BEEF-vdW": -0.2}, "from 4.58 to 5.49 per nm²": {"rev-vdW-DF2": 0.0, "r²SCAN+rVV10": 0.0, "optB88-vdW": -0.3, "BEEF-vdW": 1.1}}, "note": "An added molecule's energy is a small difference between two layers, which magnifies their errors several times."}, "structure_of_one_layer": {"molecules_per_nm²": 4.58, "cell_Å": [[-0.0, 5.022, 0.0], [-4.349, -2.511, 0.0], [0.0, 0.0, 42.0]], "atoms_Å": ["Au -2.90 1.67 1.00 held", "Au -1.45 0.84 3.37 held", "Au 0.02 0.02 5.76", "Au -2.75 1.68 8.23", "Au -1.45 -0.84 1.00 held", "Au 0.00 3.35 3.37 held", "Au -2.91 0.01 5.74", "Au -1.41 -0.87 8.03", "Au 0.00 1.67 1.00 held", "Au -2.90 -1.67 3.37 held", "Au -1.46 2.48 5.76", "Au 0.06 1.55 8.18", "O -3.80 0.49 9.86", "C -3.14 -0.09 10.99", "C -4.06 -1.11 11.65", "C -3.53 -1.68 12.96", "C -4.50 -2.65 13.62", "C -3.99 -3.23 14.94", "C -4.98 -4.20 15.60", "C -4.48 -4.76 16.93", "C -5.47 -5.72 17.59", "C -4.97 -6.26 18.93", "C -5.95 -7.22 19.61", "C -5.46 -7.74 20.96", "C -6.45 -8.68 21.64", "H -2.90 0.72 11.70", "H -2.18 -0.58 10.70", "H -4.24 -1.94 10.93", "H -5.04 -0.63 11.82", "H -3.31 -0.85 13.67", "H -2.56 -2.18 12.79", "H -5.47 -2.14 13.79", "H -4.72 -3.48 12.92", "H -3.77 -2.40 15.64", "H -3.03 -3.75 14.77", "H -5.20 -5.03 14.90", "H -5.95 -3.68 15.76", "H -3.52 -5.27 16.77", "H -4.27 -3.92 17.62", "H -6.44 -5.21 17.74", "H -5.68 -6.57 16.90", "H -4.76 -5.42 19.61", "H -4.00 -6.78 18.78", "H -6.16 -8.08 18.94", "H -6.93 -6.71 19.75", "H -4.49 -8.25 20.82", "H -5.25 -6.88 21.63", "H -7.41 -8.18 21.83", "H -6.06 -9.06 22.60", "H -6.66 -9.56 21.00"]}, "run_times": ["rev-vdW-DF2 relaxation of a molecule in VASP, with the learned potential PET-MAD-S choosing the steps, 2 runs (39 atoms): 307 to 348 s each on 32 vCPUs (AMD EPYC).", "single points of a molecule in VASP, in rev-vdW-DF2, optB88-vdW, BEEF-vdW (39 atoms): 486 s on 32 vCPUs (AMD EPYC).", "single points of a molecule in VASP, in r²SCAN+rVV10 (39 atoms): 448 s on 32 vCPUs (AMD EPYC).", "rev-vdW-DF2 relaxation of a molecule in VASP, with the learned potential PET-MAD-S choosing the steps (2 atoms): 160 s on 8 vCPUs (AMD EPYC).", "single points of a molecule in VASP, in rev-vdW-DF2, optB88-vdW, BEEF-vdW (2 atoms): 206 s on 8 vCPUs (AMD EPYC).", "single points of a molecule in VASP, in r²SCAN+rVV10 (2 atoms): 183 s on 8 vCPUs (AMD EPYC).", "search over packings with the learned potential PET-MAD-S and D3, 2 runs (96 to 104 atoms): 276 to 311 s each on 32 vCPUs (AMD EPYC, Intel Xeon).", "rev-vdW-DF2 relaxation in VASP, with the learned potential PET-MAD-S choosing the steps, 7 runs (96 to 104 atoms): 1,218 to 7,719 s each on 32 vCPUs (AMD EPYC, Intel Xeon).", "rev-vdW-DF2 relaxation in VASP, with the learned potential PET-MAD-S choosing the steps, 9 runs (12 to 50 atoms): 390 to 2,485 s each on 16 vCPUs (AMD EPYC).", "single points in VASP, in rev-vdW-DF2, optB88-vdW, BEEF-vdW, 2 runs (96 to 104 atoms): 1,845 to 2,566 s each on 32 vCPUs (AMD EPYC).", "single points in VASP, in r²SCAN+rVV10, 6 runs (12 to 104 atoms): 1,456 to 10,214 s each on 32 vCPUs (AMD EPYC, Intel Xeon).", "single points in VASP, in rev-vdW-DF2, with spin, 2 runs (96 to 104 atoms): 889 to 1,323 s each on 32 vCPUs (AMD EPYC).", "single points in VASP, in rev-vdW-DF2, optB88-vdW, BEEF-vdW, 4 runs (12 to 50 atoms): 998 to 2,439 s each on 16 vCPUs (AMD EPYC, Intel Xeon).", "search over packings with the learned potential PET-MAD-S and D3 (50 atoms): 156 s on 16 vCPUs (AMD EPYC).", "single points in VASP, in rev-vdW-DF2, with spin (50 atoms): 820 s on 16 vCPUs (AMD EPYC)."]}